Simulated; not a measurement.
{"formula": "FePd4Au3", "space_group": "P4/mmm", "property": "magnetocrystalline anisotropy and orbital moments", "method": {"name": "r²SCAN with spin–orbit coupling, in the projected form, by second variation, summed by tetrahedra", "program": "dft", "known_error": "On 20 ferromagnetic metals in our tests, given their measured structures and orders, it had the measured easy direction for 16 and the anisotropy constant within a factor of two for 10, but another order can reverse its sign. r²SCAN has no unique form for spins that can tilt. On 60 random magnets with small cells, in the DFT code but with smearing, older PAW data and coarser k-meshes, the spin–orbit part in its multicollinear form, which we trust less, differed from the projected form's by a median of 21%, and had the other sign for 6. In the projected form, second variation came within 10% of self-consistent runs for 56 of the 58 of those that had both."}, "notes": ["With so heavy an element, second variation can be a third off a self-consistent result.", "The anisotropy is for 0 K, and includes the dipolar energy. We haven't tested the orbital moments against measurements.", "An element's sites are numbered as they come in the structure.", "The remaining notes are on the crystal's structure and ground state.", "r²SCAN can give a metal moments that are too large, or that the real one lacks, and can choose the wrong order."], "structure": {"cell": {"a": 4.047, "c": 7.631}, "sites": [["Fe", "1a", 0, 0, 0], ["Pd", "4i", 0, 0.5, 0.2377], ["Au", "1b", 0, 0, 0.5], ["Au", "1c", 0.5, 0.5, 0], ["Au", "1d", 0.5, 0.5, 0.5]], "relaxed_in": "r²SCAN", "starting_structure": "a guess, made by putting other elements into another crystal's structure, and relaxing or resizing it with learned potentials"}, "values": {"anisotropy_constant_MJ_per_m3": -0.75, "anisotropy_energy_meV_per_magnetic_atom": -0.58, "easy_plane_at_right_angles_to": "c", "direction_is_clear_of_the_k_point_error": true, "field_that_turns_it_out_of_the_plane_T": 4.9, "spin_magnetisation_T": 0.38, "orbital_moments_μB": {"spins along c": {"Fe": 0.057, "Pd": 0.016, "Au1": 0.012, "Au2": 0.021}, "spins along a": {"Fe": 0.065, "Pd": 0.018, "Au1": 0.008, "Au2": 0.021}}}, "ground_state": {"method": "r²SCAN", "program": "dft", "energy_above_hull_meV_per_atom": 0, "magnetic_order": "ferromagnetic"}, "notes_on_the_results": {"notes": ["Spin–orbit coupling is added to the collinear state by second variation. In r²SCAN the spin moments within atomic spheres are Fe 3.57, Pd 0.17, Au1 −0.03, Au2 0.05 μB.", "The spins lie in the plane at right angles to c. Along c they cost 0.58 meV per magnetic atom more, so K = −0.75 MJ/m³, to within about 0.03 from the k-points and how they are summed.", "In meV per magnetic atom, the energy along a less that along c is made of −0.50 from spin–orbit coupling in second variation with smearing, −0.05 from removing the smearing and −0.03 from the dipolar fields between the atoms (without a sample's shape). Half the change in each element's spin–orbit energy is Fe −0.19, Pd −0.21, Au −0.09. That splits what two elements cause together equally between them, and would add up to the first part if second order were exact.", "Orbital moments are means over a site's atoms, projected on orthogonalised (Löwdin) atomic orbitals, in second variation, and positive where parallel to the atom's spin.", "As a magnet it has no easy axis, and so no magnetic hardness.", "The dipolar part is summed over the spin density of the run without spin–orbit coupling. It leaves out each atom's field on itself, taking an atom to be all the points that lie nearest to it.", "In its projected form, r²SCAN sees the spin density only along the direction that is being tested, so a tilt of the spins away from that direction has no exchange field.", "The finest k-mesh has 3,240 points. The directions' energies are summed on it by tetrahedra, which have no smearing but converge more slowly with the k-mesh. The density, the spin and orbital moments and the elements' shares have a Gaussian smearing of 0.1 eV. The PAW data and the cutoff, of 561 eV, are the defaults of the DFT code."]}, "run_times": {"this_property": ["r²SCAN single point (8 atoms, 405 k-points, spin-polarised): 22 s on 4 vCPUs (Intel Xeon).", "NumPy and SciPy, dipolar sum over the spin density: 5 s on 4 vCPUs (Intel Xeon).", "r²SCAN single point with force-theorem magnetic anisotropy, continued from the converged state (8 atoms, 405 k-points, 3,240-point k-mesh for the non-self-consistent bands, spin-polarised): 3.3 min on 4 vCPUs (Intel Xeon).", "Together these used 15 vCPU-minutes."]}}